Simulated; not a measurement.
{"series": "Adsorption of SiHx on β-Si₃N₄(0001) with 6.0 NH₂ and 6.0 NH per nm²", "what_changes": "the number of H", "about": "These values are gathered from the members' own records, and the series may have further members that aren't given here. A pair of members is compared in the methods that have both. The methods disagree on it if two put it in opposite orders, each by more than any stated margin, and it's otherwise too close to tell if one is within that margin. Signs are counted likewise. A percentage is null where the mean size is within the margin. Agreement between methods doesn't show that they're right.", "quantities": [{"quantity": "adsorption energy, in eV", "methods_and_checks": ["Plane-wave PAW DFT, with one adsorbate in a periodic slab's cell. A learned potential proposed the poses, r²SCAN+rVV10 relaxed the best, and the other functionals took its lowest structure, which they relaxed again on metals and left as it was elsewhere, so another form may be lower in them. Each value is for the lowest structure found in which the adsorbate stays whole, counted from the clean slab and the free adsorbate, and is negative for binding. A member that reacted in every start, or in effect in its lowest structure, is missing. Reactions weren't searched for and no barrier was calculated, so a member with no remark on a lower product may be only metastable too. Members can also differ in their cell, as each one's coverage shows, and unlike surfaces in their slab's thickness and in how fully they're ended."], "members": [{"member": "SiH2", "note": "0.7 per nm²; Si bonded to the surface's N at 1.97 Å; its class is unchecked against measurements", "r²SCAN+rVV10": -1.87, "rev-vdW-DF2": -1.69, "RPBE-D3": -1.71, "HSE06-D3": -1.95, "ωB97M-V": -1.7}, {"member": "SiH3", "note": "0.7 per nm²; no bond to the surface; its class is unchecked against measurements", "r²SCAN+rVV10": -0.24, "rev-vdW-DF2": -0.21, "RPBE-D3": -0.28, "HSE06-D3": -0.32, "ωB97M-V": -0.26}, {"member": "SiH4", "note": "0.7 per nm²; no bond to the surface; its class is unchecked against measurements", "r²SCAN+rVV10": -0.23, "rev-vdW-DF2": -0.18, "RPBE-D3": -0.23, "HSE06-D3": -0.29, "ωB97M-V": -0.27}], "agreement": {"margin": 0.05, "all methods": {"on_each_member's_sign": {"agree": 3, "disagree": 0}, "on_each_pair's_order": {"agree": 2, "disagree": 0, "too_close_to_tell": 1}}, "rev-vdW-DF2 against r²SCAN+rVV10": {"on_each_member's_sign": {"agree": 3, "disagree": 0}, "on_each_pair's_order": {"agree": 2, "disagree": 0, "too_close_to_tell": 1}, "mean_difference": 0.0867, "mean_absolute_difference_as_percent_of_the_mean_size": 11.1, "mean_absolute_difference_in_changes_between_members_as_percent_of_their_mean_size": 9.1}, "RPBE-D3 against r²SCAN+rVV10": {"on_each_member's_sign": {"agree": 3, "disagree": 0}, "on_each_pair's_order": {"agree": 2, "disagree": 0, "too_close_to_tell": 1}, "mean_difference": 0.04, "mean_absolute_difference_as_percent_of_the_mean_size": 8.5, "mean_absolute_difference_in_changes_between_members_as_percent_of_their_mean_size": 12.2}, "HSE06-D3 against r²SCAN+rVV10": {"on_each_member's_sign": {"agree": 3, "disagree": 0}, "on_each_pair's_order": {"agree": 2, "disagree": 0, "too_close_to_tell": 1}, "mean_difference": -0.0733, "mean_absolute_difference_as_percent_of_the_mean_size": 9.4, "mean_absolute_difference_in_changes_between_members_as_percent_of_their_mean_size": 1.2}, "ωB97M-V against r²SCAN+rVV10": {"on_each_member's_sign": {"agree": 3, "disagree": 0}, "on_each_pair's_order": {"agree": 2, "disagree": 0, "too_close_to_tell": 1}, "mean_difference": 0.0367, "mean_absolute_difference_as_percent_of_the_mean_size": 9.8, "mean_absolute_difference_in_changes_between_members_as_percent_of_their_mean_size": 12.8}}}]}